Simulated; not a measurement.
{"material": "amorphous Si₆₆Y₃₄ oxynitride with 18% N", "family": "silicate, aluminate and oxynitride glasses", "design": {"Al": 0, "Mg": 0, "Sr": 0, "La": 0, "Y": 34, "Sc": 0, "Ta": 0, "Ti": 0, "nitrogen": 18}, "nominal_atomic_percent": {"Si": 24.64, "Y": 12.69, "O": 51.39, "N": 11.28}, "method": "One small cell of this glass, which a learned potential quenched from the melt. r²SCAN in the DFT code relaxed the atoms without spin, in a cell whose volume the potential had set, and HSE06 was run on the result. A gap lies between a cell's highest filled and lowest empty levels at Γ, so tail and defect states count. The formation energy is from the elements' crystals and O₂ and N₂ molecules, with no correction. The quench is many orders of magnitude faster than any real melt's, and the glass has no hydrogen or pores, so a deposited film may be denser or lighter. This composition may crystallise, unmix or lose nitrogen when it is really melted.", "check_against_measurements": "None of these values has been checked against measurements.", "atoms_in_the_cell": {"N": 9, "O": 40, "Si": 20, "Y": 9}, "shows_crystalline_order": false, "formation_energy_ev_per_atom": -2.81, "r2scan_gap_ev": 3.728, "hse06_gap_ev": 4.649, "relaxation": {"converged": true, "steps": 12, "energy_change_ev": -0.161, "largest_force_left_ev_per_angstrom": 0.046}, "structure_from_the_learned_potential": {"cubic_cell_side_angstrom": 10.141, "positions_angstrom": {"N": [[6.549, 5.37, 0.835], [1.481, 5.458, 9.767], [2.732, 2.968, 9.116], [8.881, 6.618, 9.766], [5.567, 3.015, 9.831], [7.659, 6.095, 3.461], [9.432, 9.596, 5.574], [8.303, 3.742, 9.347], [6.855, 9.212, 6.92]], "O": [[8.386, 7.142, 5.903], [7.386, 8.621, 4.139], [4.675, 2.642, 2.745], [7.846, 4.55, 5.603], [2.949, 4.231, 1.767], [0.304, 4.378, 1.974], [5.187, 0.231, 0.992], [9.966, 7.632, 3.499], [4.101, 8.475, 9.586], [4.069, 5.332, 9.229], [0.91, 7.601, 8.155], [1.877, 6.525, 2.178], [2.72, 0.654, 5.251], [0.945, 8.826, 1.343], [5.867, 6.578, 5.672], [0.704, 5.058, 5.098], [9.181, 9.339, 9.687], [7.694, 1.469, 0.638], [2.695, 6.619, 5.208], [3.156, 4.064, 4.52], [9.614, 2.355, 5.189], [5.094, 5.2, 3.141], [4.974, 1.061, 6.746], [2.3, 8.734, 3.621], [6.497, 5.576, 8.577], [2.416, 1.034, 2.51], [7.26, 3.537, 2.851], [7.26, 1.717, 7.986], [2.6, 0.448, 7.855], [0.418, 2.086, 7.822], [5.004, 7.88, 1.979], [1.463, 0.895, 10.012], [3.942, 8.735, 6.503], [8.205, 8.361, 1.707], [6.588, 8.316, 9.884], [9.933, 5.449, 7.547], [8.775, 0.947, 3.192], [4.616, 9.96, 3.742], [2.546, 4.811, 7.105], [7.292, 1.201, 5.345]], "Si": [[3.603, 0.179, 6.543], [6.632, 4.997, 2.485], [7.782, 5.286, 9.71], [7.968, 8.788, 5.742], [2.295, 5.066, 5.494], [6.586, 0.742, 6.811], [2.66, 4.579, 8.737], [5.495, 4.689, 9.698], [8.306, 7.67, 3.149], [3.026, 0.17, 3.704], [1.74, 1.741, 8.592], [3.934, 4.023, 3.099], [8.948, 0.915, 4.853], [5.194, 8.762, 0.664], [8.223, 8.175, 0.049], [7.176, 2.457, 9.564], [1.238, 7.941, 2.634], [0.211, 6.255, 8.86], [1.571, 5.119, 1.349], [7.318, 6.01, 5.251]], "Y": [[3.648, 1.945, 0.807], [9.319, 3.997, 3.77], [1.953, 8.935, 9.47], [9.712, 0.575, 1.131], [4.494, 7.686, 4.132], [6.458, 1.294, 2.684], [5.453, 7.635, 7.795], [0.541, 7.348, 5.932], [9.079, 3.455, 7.194]]}}, "structure_relaxed_by_dft": {"cubic_cell_side_angstrom": 10.141, "positions_angstrom": {"N": [[6.555, 5.36, 0.848], [1.5, 5.534, 9.759], [2.629, 2.997, 9.106], [8.858, 6.605, 9.695], [5.521, 2.994, 9.919], [7.645, 6.107, 3.476], [9.471, 9.623, 5.542], [8.258, 3.676, 9.415], [6.875, 9.2, 6.888]], "O": [[8.506, 7.158, 5.88], [7.391, 8.634, 4.141], [4.625, 2.626, 2.774], [7.915, 4.555, 5.624], [2.957, 4.252, 1.753], [0.323, 4.424, 1.969], [5.14, 0.217, 1.005], [9.925, 7.643, 3.413], [4.078, 8.437, 9.619], [4.067, 5.313, 9.247], [0.834, 7.538, 8.018], [1.897, 6.561, 2.18], [2.669, 0.615, 5.307], [0.949, 8.831, 1.282], [5.961, 6.598, 5.711], [0.748, 5.305, 5.092], [9.156, 9.335, 9.657], [7.647, 1.412, 0.665], [2.85, 6.684, 5.199], [3.091, 4.114, 4.497], [9.712, 2.365, 5.119], [5.106, 5.176, 3.16], [4.988, 1.053, 6.71], [2.136, 8.747, 3.692], [6.485, 5.507, 8.595], [2.359, 1.025, 2.562], [7.306, 3.549, 2.861], [7.201, 1.67, 8.058], [2.632, 0.463, 7.887], [0.343, 1.917, 7.842], [5.077, 7.856, 1.978], [1.498, 0.857, 10.016], [3.939, 8.74, 6.606], [8.164, 8.325, 1.661], [6.574, 8.317, 9.838], [9.913, 5.173, 7.665], [8.751, 0.903, 3.174], [4.526, 9.89, 3.783], [2.565, 4.887, 7.096], [7.377, 1.257, 5.427]], "Si": [[3.612, 0.183, 6.573], [6.645, 4.996, 2.503], [7.781, 5.25, 9.716], [8.02, 8.779, 5.735], [2.326, 5.179, 5.491], [6.594, 0.737, 6.825], [2.648, 4.609, 8.726], [5.482, 4.67, 9.732], [8.264, 7.676, 3.118], [2.956, 0.16, 3.749], [1.699, 1.724, 8.595], [3.921, 4.03, 3.109], [8.984, 0.952, 4.822], [5.19, 8.756, 0.665], [8.211, 8.155, 0.009], [7.108, 2.426, 9.616], [1.203, 7.958, 2.579], [0.185, 6.198, 8.788], [1.587, 5.163, 1.338], [7.408, 6.015, 5.277]], "Y": [[3.594, 1.942, 0.816], [9.397, 4.088, 3.829], [1.932, 8.867, 9.404], [9.705, 0.599, 1.073], [4.615, 7.695, 4.116], [6.488, 1.374, 2.63], [5.477, 7.616, 7.789], [0.72, 7.649, 5.732], [8.99, 3.306, 7.252]]}}, "run_times": ["a learned potential's quench at 7 K/ps in LAMMPS, 4 melts to a run, 4 runs (399 to 402 atoms): 4,473 to 4,693 s each on 4 vCPUs (AMD EPYC).", "a learned potential's quench of 6 small cells in LAMMPS (83 atoms): 190 s on 4 vCPUs (AMD EPYC).", "r²SCAN relaxation, 6 runs (78 to 83 atoms): 60 to 99 s each on 16 vCPUs (Intel Xeon).", "r²SCAN single point, 6 runs (78 to 83 atoms): 9 to 17 s each on 16 vCPUs (Intel Xeon).", "HSE06 single point, 6 runs (78 to 83 atoms): 19 to 35 s each on 16 vCPUs (Intel Xeon)."]}